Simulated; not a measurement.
{"title": "Diffusion of P through Ti₂N, as an interstitial", "series": ["Light impurities in Ti₂N, between the sites", "P in conducting nitrides, between the sites"], "method": "Plane-wave PAW DFT in VASP 6.6.1, in a neutral periodic cell of the ideal crystal, of fixed size, with no spin–orbit coupling. The supercells have no spin, though PBEsol tested the guest's main structures for a moment. The learned potentials PET-MAD-S 1.6 and PET-OMat-S 1.0 proposed structures and shaped the optimiser's steps, and give none of the values. r²SCAN relaxed them with quicker settings: a coarse 2×2×2 k-mesh, a smearing of 0.2 eV, a cutoff of 400 eV, and softer PAW datasets, some with fewer semicore shells. Those also gave the guest's force constants, by central differences with the host held still. Its final energies are single points at 500 eV, with the recommended or harder datasets, on a 5×5×5 mesh in the coarse mesh's density (Harris's energy), extrapolated from a smearing of 0.1 eV to none. For those each structure was given any symmetry that it had within 0.1 Å, and stretched to those datasets' lattice, which was relaxed at 800 eV. r²SCAN+rVV10, PBEsol and RPBE gave single points at those structures on the coarse mesh, stretched to each one's own lattice (for r²SCAN+rVV10 only to first order, by the pressure), and take r²SCAN's correction for the mesh and its force constants. Each relaxed its own gases and elements.", "search": "Between them the potentials found 37 forms and tried 136 paths. r²SCAN's runs on those that could matter numbered 46 for single points, 2 for relaxations and 6 for searches for saddles. Each new saddle that converged was followed down to its ends. Twenty random cases were searched again, harder and from another seed but with the same potentials. They gave no path that was over 0.02 eV (1%) lower. The guest may push out a host atom that stays near, but the crystal has no other defect. In a real film, grain boundaries are often much faster than the lattice.", "definitions": "A migration barrier is the highest saddle of the lowest path found on which the guest can travel without end in those directions, over its lowest form. Directions are on the conventional cell's three axes. The diffusivity is a lone interstitial's, from harmonic transition-state theory for each hop found, summed over the crystal's network of them. It counts only the guest's own vibrations, and leaves out the host's, tunnelling, recrossing, expansion, melting and changes of phase. The theory fails where a barrier is under a few kT, and an error of 0.1 eV is 0.75 decades at 400 °C. The activation energy and D₀ are those of the tangent to ln D against 1/kT. The permeability is the interstitials' steady flux times a film's thickness, with 1 bar of each named gas on one side and no guest on the other. It assumes a dilute solution, surfaces in equilibrium with the gases, and that no compound of the guest forms, so under a reactive gas it's only a coefficient, to be scaled down to the guest's real activity. A relaxation volume is the defect's swelling of the crystal at a fixed shape: the rise in the cell's pressure times its volume, over the bulk modulus for an even scaling of the perfect crystal. A free crystal's can differ much where the crystal is anisotropic or its atoms shift under pressure, and a small one even in sign. The strain energy is roughly what the even swelling would release, and hasn't been taken off.", "known_errors": "We found no sound measurement for this sort of guest and host, so these values are unchecked. In tests, a still finer mesh moved barriers by up to 0.04 eV (3%) in eight cases, harder datasets at 600 eV by up to 0.01 eV (1%) in six, and a self-consistent density by as much in five. The fine mesh's own correction can be 0.2 eV (about 10%), so the path that the coarse one chose may not be quite the lowest. The cell's size wasn't tested. Relaxation volumes come from the coarse mesh, and were up to 12% off for five interstitials, and probably about 20% for copper's vacancy, though one doubtful test gave 50%. A hop that seemed to lie well under the highest had only one single point, which can miss its top.", "doubts": ["Some of these results are doubtful; see the notes after them."], "host": {"name": "Ti₂N", "structure": "anti-rutile", "space_group": "P4_2/mnm (136)", "r²SCAN lattice constants, Å": [4.943, 4.943, 3.028], "r²SCAN bulk modulus, under a uniform stretch with no relaxation, GPa": 217, "supercell": "96 sites, about 12 Å or more from their images", "formation energy, eV per atom": {"r²SCAN": -1.45, "r²SCAN+rVV10": -1.51, "PBEsol": -1.47, "RPBE": -1.18}, "r²SCAN mean Bader charges, e": {"Ti": 1.01, "N": -2.02}}, "traps": "In r²SCAN, the N vacancy binds this guest by 1.94 eV. In r²SCAN, the Ti vacancy binds this guest by 1.36 eV. That vacancy isn't a plain one: with the guest a host atom leaves its site. Such traps lower the effective diffusivity, but not the steady permeation by interstitials.", "values": {"migration barrier along [0 0 1], eV": {"static": {"r²SCAN": 0.7, "r²SCAN+rVV10": 0.66, "PBEsol": 0.51, "RPBE": 0.63}, "with zero-point energies": {"r²SCAN": 0.68, "r²SCAN+rVV10": 0.64, "PBEsol": 0.49, "RPBE": 0.6}}, "migration barrier in all three dimensions, eV": {"static": {"r²SCAN": 2.84, "r²SCAN+rVV10": 2.87, "PBEsol": 2.83, "RPBE": 2.58}, "with zero-point energies": {"r²SCAN": 2.82, "r²SCAN+rVV10": 2.86, "PBEsol": 2.81, "RPBE": 2.57}}, "agreement": "r²SCAN, r²SCAN+rVV10, PBEsol and RPBE put the lowest static barrier from 0.51 to 0.70 eV, a spread of 27% of r²SCAN's value.", "diffusivity in the fastest direction": {"direction, in r²SCAN at 400 °C": "along [0 0 1]", "log₁₀ D, with D in m²/s": {"100 °C": {"r²SCAN": -17.3, "r²SCAN+rVV10": -16.7, "PBEsol": -14.7, "RPBE": -16.2}, "400 °C": {"r²SCAN": -13.1, "r²SCAN+rVV10": -12.7, "PBEsol": -11.6, "RPBE": -12.5}, "800 °C": {"r²SCAN": -11.1, "r²SCAN+rVV10": -10.9, "PBEsol": -10.2, "RPBE": -10.7}}, "activation energy at 400 °C, eV": {"r²SCAN": 0.7, "r²SCAN+rVV10": 0.66, "PBEsol": 0.51, "RPBE": 0.62}, "log₁₀ D₀ at 400 °C, with D₀ in m²/s": {"r²SCAN": -7.8, "r²SCAN+rVV10": -7.8, "PBEsol": -7.8, "RPBE": -7.8}}, "diffusivity in the slowest direction": {"direction, in r²SCAN at 400 °C": "within the (0 0 1) plane", "log₁₀ D, with D in m²/s": {"100 °C": {"r²SCAN": -45.0, "r²SCAN+rVV10": -45.5, "PBEsol": -44.8, "RPBE": -41.5}, "400 °C": {"r²SCAN": -27.9, "r²SCAN+rVV10": -28.2, "PBEsol": -27.8, "RPBE": -26.0}, "800 °C": {"r²SCAN": -20.1, "r²SCAN+rVV10": -20.2, "PBEsol": -20.0, "RPBE": -18.9}}, "activation energy at 400 °C, eV": {"r²SCAN": 2.83, "r²SCAN+rVV10": 2.86, "PBEsol": 2.82, "RPBE": 2.57}, "log₁₀ D₀ at 400 °C, with D₀ in m²/s": {"r²SCAN": -6.8, "r²SCAN+rVV10": -6.8, "PBEsol": -6.7, "RPBE": -6.8}}, "log₁₀ of the permeability in the fastest direction, in atoms m⁻¹ s⁻¹": {"under P₂": {"100 °C": {"r²SCAN": 11.4, "r²SCAN+rVV10": 14.0, "PBEsol": 15.4, "RPBE": 6.9}, "400 °C": {"r²SCAN": 13.6, "r²SCAN+rVV10": 15.1, "PBEsol": 15.8, "RPBE": 11.1}, "800 °C": {"r²SCAN": 14.7, "r²SCAN+rVV10": 15.7, "PBEsol": 16.1, "RPBE": 13.2}}, "under PH₃ and H₂": {"100 °C": {"r²SCAN": 5.1, "r²SCAN+rVV10": 7.7, "PBEsol": 7.7, "RPBE": 2.7}, "400 °C": {"r²SCAN": 12.6, "r²SCAN+rVV10": 14.0, "PBEsol": 14.0, "RPBE": 11.3}, "800 °C": {"r²SCAN": 16.2, "r²SCAN+rVV10": 17.1, "PBEsol": 17.1, "RPBE": 15.3}}}}, "the lowest form, in r²SCAN": {"form": "The guest is on a site of N, 0.03 Å from its centre. An atom of N (3.9 Å from the guest) lies off the sites, or shares one.", "guest's nearest atoms' distances, Å": {"Ti": [2.25, 2.25, 2.27, 2.28, 2.29, 2.29]}, "guest's Bader charge, e": -2.2, "guest's Bader volume, Å³": 21.2, "quanta of the guest's vibrations, meV": [48, 59, 61], "relaxation volume, Å³": 16.7, "strain energy of the fixed cell, eV": 0.16, "atoms around the guest (x y z from it, Å)": "Ti -1.61 -1.57 0.01; Ti 1.67 1.51 0.03; Ti -1.00 1.10 1.73; Ti 1.04 -1.15 -1.68; Ti 1.04 -1.12 1.71; Ti -0.91 1.20 -1.73; N 0.04 -0.10 -3.09; N 0.02 -0.02 3.11"}, "the highest saddle for travel along [0 0 1], in r²SCAN": {"on a hop in which": "the guest moves 0.72 Å", "form": "The guest lies 1.78 Å from the nearest site, which is one of Ti.", "guest's nearest atoms' distances, Å": {"Ti": [2.19, 2.19, 2.34, 2.34, 2.39, 2.39], "N": [2.64, 2.64]}, "guest's Bader charge, e": -1.54, "guest's Bader volume, Å³": 17.6, "quanta of the guest's vibrations across the path, meV": [54, 69], "relaxation volume, Å³": 12.3, "strain energy of the fixed cell, eV": 0.09, "atoms around the guest (x y z from it, Å)": "Ti 1.27 -1.78 0.12; Ti -1.27 1.78 0.12; Ti 1.54 1.07 -1.39; Ti -1.54 -1.07 -1.39; Ti -1.47 -1.01 1.60; Ti 1.47 1.01 1.60; N 2.64 -0.03 0.12; N -2.64 0.03 0.12; N 0.02 -2.55 -1.41; N -0.02 2.55 -1.41; N -0.03 2.53 1.63; N 0.03 -2.53 1.63; Ti -1.04 1.51 -2.90; Ti 1.04 -1.51 -2.90"}, "the highest saddle for travel in all three dimensions, in r²SCAN": {"on a hop in which": "an atom of N moves 2.42 Å", "form": "The guest lies 1.72 Å from the nearest site, which is one of Ti. Site with no atom of its own within 0.7 Å: N (2.3 Å from the guest). An atom of N (3.3 Å from the guest) lies off the sites, or shares one.", "guest's nearest atoms' distances, Å": {"Ti": [2.14, 2.22, 2.32, 2.32, 2.46, 2.46], "N": [2.77]}, "guest's Bader charge, e": -1.74, "guest's Bader volume, Å³": 19.3, "quanta of the guest's vibrations, meV": [38, 47, 71], "relaxation volume, Å³": 19.6, "strain energy of the fixed cell, eV": 0.22, "atoms around the guest (x y z from it, Å)": "Ti -1.97 0.84 0.00; Ti 1.70 -1.42 0.00; Ti 1.07 1.27 -1.62; Ti 1.07 1.27 1.62; Ti -1.05 -1.65 1.48; Ti -1.05 -1.65 -1.48; N -0.02 -2.77 0.00; N 2.52 -0.24 1.52; N 2.52 -0.24 -1.52; N -2.63 -0.24 -1.55; N -2.63 -0.24 1.55; N -1.92 2.70 0.00"}, "path": {"about": "These hops can be repeated without end, with any steps between forms that differ by under 0.35 Å, which are taken to have no barrier and aren't listed. Energies here are r²SCAN's with the quicker settings, which can be 0.1 eV or more off, over form A, which is the lowest. A form with no energy wasn't fully relaxed in DFT, and its shape may be a learned potential's. A is in none of these hops, so the barrier includes their forms' height over it, and reaching them from A may cost more.", "forms": {"A": {"energy, eV": 0.0, "form": "The guest is on a site of N, 0.03 Å from its centre. An atom of N (3.9 Å from the guest) lies off the sites, or shares one.", "guest's nearest atoms' distances, Å": {"Ti": [2.25, 2.25, 2.27, 2.28, 2.29, 2.29]}}, "B": {"energy, eV": null, "form": "The guest lies 1.92 Å from the nearest site, which is one of Ti.", "guest's nearest atoms' distances, Å": {"Ti": [2.25, 2.25, 2.26, 2.26, 2.73, 2.74, 2.77, 2.77], "N": [2.72, 2.73, 2.73, 2.74]}}, "C": {"energy, eV": null, "form": "The guest lies 1.78 Å from the nearest site, which is one of Ti.", "guest's nearest atoms' distances, Å": {"Ti": [2.18, 2.18, 2.34, 2.34, 2.35, 2.35], "N": [2.64, 2.64]}}}, "hops": [{"from": "B", "to": "C", "in which": "the guest moves 0.72 Å", "top, eV": 0.68}, {"from": "C", "to": "B", "in which": "the guest moves 0.72 Å", "top, eV": 0.68}]}, "notes_on_the_results": {"doubts": ["This crystal has empty places, and in the lowest interstitial at least one of its atoms has left its own site, which may take a high barrier. The values assume that such an atom stays near, though it may go off altogether and leave the guest with a vacancy. By the quicker settings, the guest in the undisturbed crystal lies about 0.6 eV higher, and would have a higher solution energy, a stronger binding to vacancies and perhaps a lower barrier, by up to that much.", "At a limiting saddle it's mostly the host's atoms that move, so its prefactor assumes a quantum of 20 meV for them."]}, "run_times": ["a perfect crystal, relaxed in r²SCAN in VASP, 3 runs (2 to 6 atoms): 251 to 733 s each on 32 vCPUs (AMD EPYC).", "a perfect crystal, relaxed in PBEsol in VASP, 2 runs (2 to 6 atoms): 151 to 274 s each on 32 vCPUs (AMD EPYC).", "a perfect crystal, relaxed in RPBE in VASP, 2 runs (2 to 6 atoms): 138 to 356 s each on 32 vCPUs (AMD EPYC).", "a perfect crystal, relaxed in r²SCAN+rVV10 in VASP, 2 runs (2 to 6 atoms): 262 to 599 s each on 32 vCPUs (AMD EPYC).", "a reference gas, relaxed in r²SCAN in VASP, with its vibrations, 4 runs (2 to 4 atoms): 186 to 377 s each on 16 vCPUs (AMD EPYC).", "a reference gas, relaxed in PBEsol in VASP, with its vibrations, 4 runs (2 to 4 atoms): 65 to 195 s each on 16 vCPUs (AMD EPYC, Intel Xeon).", "a reference gas, relaxed in RPBE in VASP, with its vibrations, 4 runs (2 to 4 atoms): 90 to 185 s each on 16 vCPUs (AMD EPYC).", "a reference gas, relaxed in r²SCAN+rVV10 in VASP, with its vibrations, 4 runs (2 to 4 atoms): 446 to 1,448 s each on 16 vCPUs (AMD EPYC).", "single points in r²SCAN and r²SCAN+rVV10 in VASP, with Bader charges by critic2, and r²SCAN's levels on the fine mesh, 6 runs (96 to 97 atoms): 4,184 to 6,885 s each on 32 vCPUs (AMD EPYC, Intel Xeon).", "a PBEsol single point in VASP, on the coarse mesh, 6 runs (96 to 97 atoms): 521 to 828 s each on 16 vCPUs (AMD EPYC, Intel Xeon).", "a RPBE single point in VASP, on the coarse mesh, 6 runs (96 to 97 atoms): 684 to 1,399 s each on 16 vCPUs (AMD EPYC).", "a search for forms and paths with the learned potential PET-MAD-S 1.6, which only proposes structures (97 atoms): 785 s on 8 vCPUs (AMD EPYC).", "a search for forms and paths with the learned potential PET-OMat-S 1.0, which only proposes structures (97 atoms): 756 s on 8 vCPUs (AMD EPYC).", "the choice of the next runs, with any further paths from the learned potential PET-MAD-S 1.6, 10 runs: 3 to 287 s each on 4 vCPUs (AMD EPYC, Intel Xeon).", "a r²SCAN single point in VASP, to screen a proposed structure, 46 runs (97 atoms): 448 to 1,208 s each on 16 vCPUs (AMD EPYC, Intel Xeon).", "a r²SCAN relaxation in VASP, with the guest's force constants, 2 runs (97 atoms): 2,065 to 2,356 s each on 32 vCPUs (AMD EPYC, Intel Xeon).", "a r²SCAN search for a saddle in VASP, with the guest's force constants and a descent to its ends, 6 runs (97 atoms): 1,442 to 12,627 s each on 32 vCPUs (AMD EPYC, Intel Xeon).", "PBEsol single points in VASP, with and without spin, 2 runs (97 atoms): 1,454 to 1,626 s each on 16 vCPUs (Intel Xeon)."]}